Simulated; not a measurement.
{"formula": "V12PdSn3", "space_group": "Pmmm", "property": "magnetic ground state among collinear orders", "method": {"name": "r²SCAN", "program": "dft", "known_error": "On metals of V to Ni other than oxides and halides in our tests, it told rightly whether a magnet has a net moment or is an antiferromagnet in 82 of 96, made strong magnets' net moments 14% too large on average, and gave moments to 13 of 22 that have no magnetic order. Its competing phases and elements may have used any of our builds. Put on one zero, their energies agreed within 0.13 meV per atom in nine of ten, but about one magnetic run in fifty ended in another state."}, "notes": ["The moments are spins alone, and a site's is that within a sphere whose radius is about 0.4 of its atom's shortest bond.", "A label such as V1 counts that element's sites, in the structure's order.", "The values with spin–orbit coupling rest on a further run, with no atom moved and the spins started along c. All the others leave it out.", "Plain r²SCAN's moments in the antiferromagnetic metals that we tested were about right where the measured ones are large, but 1 to 2 μB too high where those are about 2 μB or less. Plain r²SCAN also gives moments, small or large, to many metals that have no magnetic order."], "caution": "Some of these results are doubtful; see the notes after them.", "values": {"magnetic_order": "antiferromagnetic", "kind_of_order_is_decided_in_this_method": true, "net_moment_μB_per_formula_unit": 0.0, "site_moments_μB": {"V1": [1.16, -1.16], "V2": [1.31, -1.31], "V3": [1.15, -1.15], "V4": [1.35, -1.35], "V5": [0.98, -0.98]}, "with_spin_orbit": {"sizes_of_spin_moments_μB": {"V": {"from": 0.96, "to": 1.35}}}, "without_it_on_the_same_k_points": {"sizes_of_spin_moments_μB": {"V": {"from": 0.96, "to": 1.35}}}, "list_of_orders": [{"order": "the ground state's order (spins opposed in all of the V3–V3 pairs at 2.29 Å, all of the V2–V2 pairs at 2.39 Å, none of the V5–V5 pairs at 2.42 Å, all of the V3–V4 pairs at 2.46 Å, all of the V5–V5 pairs at 2.50 Å and all of the V1–V2 pairs at 4.92 Å)", "energy_meV_per_magnetic_atom": -18.5}, {"order": "spins opposed in all of the V3–V3 pairs at 2.29 Å, all of the V2–V2 pairs at 2.39 Å, none of the V5–V5 pairs at 2.42 Å, all of the V3–V4 pairs at 2.46 Å, all of the V5–V5 pairs at 2.50 Å and none of the V1–V2 pairs at 4.92 Å", "energy_meV_per_magnetic_atom": -17.7}, {"order": "spins opposed in all of the V3–V3 pairs at 2.29 Å, all of the V2–V2 pairs at 2.39 Å, all of the V5–V5 pairs at 2.42 Å, all of the V3–V4 pairs at 2.46 Å, all of the V5–V5 pairs at 2.50 Å and all of the V1–V2 pairs at 4.92 Å", "energy_meV_per_magnetic_atom": -12.6}, {"order": "spins opposed in none of the V3–V3 pairs at 2.29 Å, none of the V2–V2 pairs at 2.39 Å, none of the V5–V5 pairs at 2.42 Å, all of the V3–V4 pairs at 2.46 Å, none of the V5–V5 pairs at 2.50 Å and all of the V1–V2 pairs at 4.92 Å (0.2 to 0.8 μB on V)", "energy_meV_per_magnetic_atom": 0}]}, "structure": {"cell": {"a": 4.973, "b": 4.938, "c": 9.869}, "sites": [["V", "2m", 0, 0.2569, 0], ["V", "2n", 0, 0.2502, 0.5], ["V", "2s", 0.5, 0, 0.1188], ["V", "2s", 0.5, 0, 0.3688], ["V", "4x", 0.2516, 0.5, 0.2427], ["Pd", "1f", 0.5, 0.5, 0], ["Sn", "1h", 0.5, 0.5, 0.5], ["Sn", "2q", 0, 0, 0.2499]], "relaxed_in": "r²SCAN", "starting_structure": "a guess, made by putting other elements into a known structure and scaling its cell"}, "ground_state": {"method": "r²SCAN", "program": "dft", "energy_above_hull_meV_per_atom": 33}, "notes_on_the_results": {"notes": ["By their coarse meshes of k-points, the list's energies can be several meV off.", "Spins are opposed in all of the V3–V3 pairs at 2.34 Å and in all of the V1–V1 pairs at 2.40 Å.", "This is the lowest state found from 66 collinear starts. The list's distances and energies, per V, are from rougher runs with fewer k-points, on the structure relaxed from parallel spins. With the two compared states relaxed and with the full k-points, this state lies 24 meV per V below the state that parallel spins led to. Some spins of a parallel start turned over by themselves, so there is no relaxed parallel state to compare with. One of the rougher runs did end with its spins parallel (0.2 μB on only half of the V), at +11.5 on the list's scale. The list leaves out further states, from −11.1 up.", "In its magnetic order, a distortion shifts atoms by up to 0.01 Å, which is averaged out in the structure that is given."]}}